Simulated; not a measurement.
{"property": "segregation of a dopant, solute or vacancy to a planar fault", "host": "IrAl", "host_structure": "B2", "fault": "antiphase boundary on (1 1 0), with a shift of 1/2[1 -1 1]", "guest": "Cr on a site of Al", "series": ["Guests on sites of Al at the antiphase boundary on (1 1 0), with a shift of 1/2[1 -1 1] in B2 IrAl"], "definition": "A segregation energy is that of the cell with the guest at a site, less that with it at the reference, 11.7 Å from the fault's middle. A negative one means that the fault binds the guest. As the clean fault relaxed, its two sides moved 0.7 Å sideways from the ideal structure's.", "method": "r²SCAN, with plane waves and PAW, in a fixed periodic cell of 132 sites, in which the faults lie 23 Å apart and the guest 8.5 Å from its images. The learned potential PET-MAD, which knows no charge, relaxed 15 starts, with the guest or its neighbours pushed off each site. r²SCAN relaxed every atom, from each ideal site, keeping each start's symmetry. The plane waves faded out smoothly about a cutoff of 570 eV, with Gaussian smearing of 0.2 eV, and energies are taken to zero width. It was relaxed on 3×3×1 k-points, and its energy is on 9×8×2. The DFT code's search for lower electronic states ran on each final structure, on the coarser mesh, and included magnetic ones. PBEsol and RPBE repeated the main sites as single points on r²SCAN's structures, at 390 and 390 eV. The structures were scaled by 0.999 for PBEsol and 1.013 for RPBE, which brings the pure host to that functional's own volume. There is no spin–orbit coupling, and no vibration or temperature. Neighbours are listed out to 3.16 Å, or to 1.22 times the nearest one's distance if that is more.", "known_errors": "These segregation energies haven't been checked against measurements. Wider or longer cells, or denser k-meshes, moved the energies of ten substitutional solutes in nonmagnetic elemental metals by 0.005 eV (5%) on average, and at most by 0.02. Larger cells weren't tried in compounds. A search with three times the starts and no symmetry changed one of 13 cases drawn at random, none of them an interstitial, by over 0.01 eV. That was Ni in TiN, by 0.06, which can leave its site in several directions. A metal's expansion is an estimate, corrected by the finer mesh's stress and a guessed stiffness, and can differ by 0.05 Å from its relaxed structure's.", "segregation_energy_on_the_site_nearest_the_fault's_middle_eV": {"r2SCAN": 0.119, "PBEsol": 0.09, "RPBE": 0.122}, "agreement": "The methods agree on the sign. They span 0.032, or 29% of their mean size.", "lowest_site_near_the_fault": {"height_ang": 3.19, "segregation_energy_eV": {"r2SCAN": -0.034, "PBEsol": -0.12, "RPBE": -0.065}}, "sites": [{"height_ang": 1.06, "segregation_energy_eV": {"r2SCAN": 0.119, "PBEsol": 0.09, "RPBE": 0.122}, "r2SCAN": {"without_the_guest": {"neighbours_ang": "1 Ir at 2.554, 2 Ir at 2.563, 2 Ir at 2.625, 2 Ir at 2.670, 2 Al at 2.826, 1 Al at 2.950, 2 Al at 2.994, 1 Al at 3.061", "bader_charge_e": 2.23}, "neighbours_ang": "1 Ir at 2.539, 2 Ir at 2.575, 2 Ir at 2.638, 2 Ir at 2.721, 2 Al at 2.774, 2 Al at 2.975, 1 Al at 2.982, 1 Al at 3.093", "move_off_the_site_ang": 0.06, "bader_charge_e": 1.02, "moment_muB": 2.73, "segregation_on_the_coarser_mesh_eV": 0.096}}, {"height_ang": 3.19, "segregation_energy_eV": {"r2SCAN": -0.034, "PBEsol": -0.12, "RPBE": -0.065}, "r2SCAN": {"without_the_guest": {"neighbours_ang": "2 Ir at 2.535, 2 Ir at 2.590, 2 Ir at 2.597, 2 Ir at 2.641, 1 Al at 2.950, 2 Al at 2.994, 1 Al at 2.999, 1 Al at 3.018, 1 Al at 3.061", "bader_charge_e": 2.32}, "neighbours_ang": "2 Ir at 2.538, 2 Ir at 2.595, 2 Ir at 2.604, 2 Ir at 2.657, 1 Al at 2.943, 1 Al at 2.981, 2 Al at 2.989, 1 Al at 3.019, 1 Al at 3.040", "move_off_the_site_ang": 0.01, "bader_charge_e": 1.09, "moment_muB": 2.52, "segregation_on_the_coarser_mesh_eV": -0.07}}, {"height_ang": 5.33, "segregation_energy_eV": {"r2SCAN": 0.117}, "r2SCAN": {"without_the_guest": {"neighbours_ang": "2 Ir at 2.547, 4 Ir at 2.593, 2 Ir at 2.616, 3 Al at 2.993, 1 Al at 2.999, 1 Al at 3.005, 1 Al at 3.018", "bader_charge_e": 2.33}, "neighbours_ang": "2 Ir at 2.568, 4 Ir at 2.606, 2 Ir at 2.625, 1 Al at 2.967, 3 Al at 2.985, 1 Al at 3.001, 1 Al at 3.015", "move_off_the_site_ang": 0.01, "bader_charge_e": 1.07, "moment_muB": 2.72, "segregation_on_the_coarser_mesh_eV": 0.098}}, {"height_ang": 9.57, "segregation_energy_eV": {"r2SCAN": 0.012}, "r2SCAN": {"without_the_guest": {"neighbours_ang": "2 Ir at 2.579, 6 Ir at 2.593, 4 Al at 2.994, 2 Al at 3.000", "bader_charge_e": 2.33}, "neighbours_ang": "2 Ir at 2.603, 5 Ir at 2.615, 1 Ir at 2.618, 3 Al at 2.978, 2 Al at 2.982, 1 Al at 2.987", "move_off_the_site_ang": 0.0, "bader_charge_e": 1.04, "moment_muB": 2.92, "segregation_on_the_coarser_mesh_eV": 0.017}}, {"height_ang": 11.69, "role": "the reference", "stands_at_eV": 0.0, "r2SCAN": {"without_the_guest": {"neighbours_ang": "4 Ir at 2.588, 4 Ir at 2.593, 4 Al at 2.993, 2 Al at 2.998", "bader_charge_e": 2.33}, "neighbours_ang": "6 Ir at 2.613, 2 Ir at 2.616, 6 Al at 2.979", "move_off_the_site_ang": 0.0, "bader_charge_e": 1.03, "moment_muB": 2.94}}], "relaxation_volume_at_the_reference_from_the_cell's_pressure_r2SCAN_ang3": 1.1, "clean_fault_r2SCAN": {"energy_mJ_per_m2": 576, "expansion_along_the_normal_ang": 0.19, "volume_for_each_site_ang3": 13.52}, "perfect_crystal_r2SCAN": {"space_group": "Pm-3m (221)", "unstrained_cell_to_which_the_indices_refer": {"a_ang": 2.994, "b_ang": 2.994, "c_ang": 2.994, "alpha": 90.0, "beta": 90.0, "gamma": 90.0}, "bulk_modulus_at_fixed_shape_and_sites_GPa": 250}, "structures_r2SCAN": {"about": "The atoms are those nearest the guest, in Å from it, with z along the fault's normal.", "cell_ang": [[0.0, 8.467, 0.0], [-8.981, 0.0, 0.0], [-1.497, 0.723, 23.471]], "at_a_height_of_1.06_ang": ["Cr 0.000 0.000 0.000", "Ir -0.005 1.177 -2.250", "Ir 1.497 -2.088 0.158", "Ir -1.500 -2.087 0.158", "Ir 1.491 2.172 0.135", "Ir -1.493 2.172 0.133", "Ir 1.505 -0.065 2.267", "Ir -1.507 -0.065 2.265", "Al 1.492 -0.933 -2.142", "Al -1.500 -0.933 -2.142", "Al 2.973 0.010 0.060", "Al -2.976 0.011 0.060", "Al -0.002 2.034 2.181", "Al -0.002 -2.178 2.196", "Ir -0.003 -3.083 -2.237", "Ir 2.986 1.147 -2.228", "Ir -2.991 1.148 -2.229", "Al -0.001 -4.223 0.056", "Al 1.501 3.315 -2.154", "Al -1.509 3.316 -2.154", "Al 2.992 2.049 2.188", "Al -2.996 2.049 2.187", "Al 2.995 -2.188 2.195", "Al -2.998 -2.188 2.195", "Al -0.002 -0.082 4.322", "Ir -0.004 -0.851 -4.356", "Al 1.498 1.267 -4.285", "Al -1.505 1.266 -4.286"], "at_the_reference": ["Cr 0.000 0.000 0.000", "Ir 1.509 -0.002 2.132", "Ir -1.509 0.002 -2.132", "Ir -1.510 -0.002 2.132", "Ir 1.510 0.002 -2.132", "Ir 1.511 2.135 0.000", "Ir -1.511 -2.135 0.000", "Ir 1.511 -2.135 0.001", "Ir -1.511 2.135 -0.001", "Al 0.001 -2.103 -2.108", "Al -0.001 2.103 2.108", "Al 2.978 0.000 0.000", "Al -2.978 0.000 0.000", "Al -0.001 -2.109 2.109", "Al 0.001 2.109 -2.109", "Al 0.000 4.234 0.000", "Al 2.993 2.116 2.122", "Al -2.993 -2.116 -2.122", "Al 2.994 -2.115 -2.122", "Al -2.994 2.115 2.122", "Al 2.993 -2.121 2.122", "Al -2.993 2.121 -2.122", "Al 2.994 2.121 -2.122", "Al -2.994 -2.121 2.122", "Al -0.001 -0.007 4.245", "Al 0.001 0.007 -4.245"]}, "run_times": ["r²SCAN relaxation of the perfect crystal, in the DFT code (2 atoms): 17 s on 8 vCPUs (AMD EPYC).", "a search of a boundary's structures on the learned potential PET-MAD (22 atoms): 32 s on 16 vCPUs (AMD EPYC).", "r²SCAN relaxation of a fault, with single points of it and of the perfect crystal, in the DFT code (22 atoms): 722 s on 16 vCPUs (AMD EPYC).", "a search of a guest's sites and forms on the learned potential PET-MAD (132 atoms): 40 s on 16 vCPUs (Intel Xeon).", "r²SCAN runs of the wide cell without a guest, in the DFT code, 2 runs (132 atoms): 489 to 1,190 s each on 16 vCPUs (AMD EPYC 9755, Intel Xeon).", "r²SCAN relaxation and single point of a guest at one site, in the DFT code (132 atoms): 1,611 s on 32 vCPUs (AMD EPYC).", "r²SCAN relaxation and single point of a guest at one site, in the DFT code, 4 runs (132 atoms): 70 to 98 s each on one H100.", "PBEsol search for the perfect crystal's volume, in the DFT code (2 atoms): 5 s on 8 vCPUs (AMD EPYC).", "PBEsol single points on r²SCAN's structures, in the DFT code (132 atoms): 1,161 s on 16 vCPUs (Intel Xeon).", "PBEsol single points on r²SCAN's structures, in the DFT code, 2 runs (132 atoms): 34 to 36 s each on one H100.", "RPBE search for the perfect crystal's volume, in the DFT code (2 atoms): 6 s on 8 vCPUs (AMD EPYC).", "RPBE single points on r²SCAN's structures, in the DFT code (132 atoms): 1,558 s on 16 vCPUs (Intel Xeon).", "RPBE single points on r²SCAN's structures, in the DFT code, 2 runs (132 atoms): 37 to 38 s each on one H100."]}